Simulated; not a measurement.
{"series": "The slip by 1/2[1 -1 0] on (1 1 1), in the glide set in diamond-cubic crystals", "what_changes": "the crystal", "about": "These values are gathered from the members' own records, and the series may have further members that aren't given here. A pair of members is compared in the methods that have both. The methods disagree on it if two put it in opposite orders, each by more than any stated margin, and it's otherwise too close to tell if one is within that margin. Signs are counted likewise. A percentage is null where the mean size is within the margin. Agreement between methods doesn't show that they're right.", "quantities": [{"quantity": "the highest energy on the straight path, in mJ/m²", "methods_and_checks": ["r²SCAN relaxed a member in the DFT code, with plane waves and PAW, and any other functional is a single point on that structure, scaled to its own volume but for HSE06 and TASK. The energy of slip hasn't been checked against measurements."], "members": [{"member": "C", "r2SCAN": 14427.0, "HSE06": 15265.0, "PBEsol": 14287.0, "LDA": 14741.0}, {"member": "Si", "note": "In HSE06 the DFT code warned of excitonic_instability. That is a numerical caution on a cell with little or no gap, and not a finding.", "r2SCAN": 4647.0, "HSE06": 4871.0, "PBEsol": 4293.0, "LDA": 4359.0}, {"member": "Ge", "note": "In HSE06 the DFT code warned of excitonic_instability and gap_may_close. That is a numerical caution on a cell with little or no gap, and not a finding.", "r2SCAN": 3643.0, "HSE06": 3784.0, "PBEsol": 3281.0, "LDA": 3428.0}], "agreement": {"margin": 5.0, "all methods": {"on_each_member's_sign": {"agree": 3, "disagree": 0}, "on_each_pair's_order": {"agree": 3, "disagree": 0}}, "HSE06 against r2SCAN": {"on_each_member's_sign": {"agree": 3, "disagree": 0}, "on_each_pair's_order": {"agree": 3, "disagree": 0}, "mean_difference": 401.0, "mean_absolute_difference_as_percent_of_the_mean_size": 5.3, "mean_absolute_difference_in_changes_between_members_as_percent_of_their_mean_size": 6.5}, "PBEsol against r2SCAN": {"on_each_member's_sign": {"agree": 3, "disagree": 0}, "on_each_pair's_order": {"agree": 3, "disagree": 0}, "mean_difference": -285.0, "mean_absolute_difference_as_percent_of_the_mean_size": 3.8, "mean_absolute_difference_in_changes_between_members_as_percent_of_their_mean_size": 2.1}, "LDA against r2SCAN": {"on_each_member's_sign": {"agree": 3, "disagree": 0}, "on_each_pair's_order": {"agree": 3, "disagree": 0}, "mean_difference": -63.0, "mean_absolute_difference_as_percent_of_the_mean_size": 3.6, "mean_absolute_difference_in_changes_between_members_as_percent_of_their_mean_size": 5.6}}}, {"quantity": "the highest energy on the path that relaxes sideways, in mJ/m²", "methods_and_checks": ["r²SCAN relaxed a member in the DFT code, with plane waves and PAW, and any other functional is a single point on that structure, scaled to its own volume but for HSE06 and TASK. The energy of slip hasn't been checked against measurements."], "members": [{"member": "C", "r2SCAN": 5858.0, "HSE06": 6283.0, "PBEsol": 5605.0, "LDA": 5781.0}, {"member": "Si", "note": "In HSE06 the DFT code warned of excitonic_instability. That is a numerical caution on a cell with little or no gap, and not a finding.", "r2SCAN": 1910.0, "HSE06": 1992.0, "PBEsol": 1747.0, "LDA": 1772.0}, {"member": "Ge", "note": "In HSE06 the DFT code warned of excitonic_instability and gap_may_close. That is a numerical caution on a cell with little or no gap, and not a finding.", "r2SCAN": 1661.0, "HSE06": 1726.0, "PBEsol": 1482.0, "LDA": 1543.0}], "agreement": {"margin": 5.0, "all methods": {"on_each_member's_sign": {"agree": 3, "disagree": 0}, "on_each_pair's_order": {"agree": 3, "disagree": 0}}, "HSE06 against r2SCAN": {"on_each_member's_sign": {"agree": 3, "disagree": 0}, "on_each_pair's_order": {"agree": 3, "disagree": 0}, "mean_difference": 191.0, "mean_absolute_difference_as_percent_of_the_mean_size": 6.1, "mean_absolute_difference_in_changes_between_members_as_percent_of_their_mean_size": 8.6}, "PBEsol against r2SCAN": {"on_each_member's_sign": {"agree": 3, "disagree": 0}, "on_each_pair's_order": {"agree": 3, "disagree": 0}, "mean_difference": -198.0, "mean_absolute_difference_as_percent_of_the_mean_size": 6.3, "mean_absolute_difference_in_changes_between_members_as_percent_of_their_mean_size": 2.1}, "LDA against r2SCAN": {"on_each_member's_sign": {"agree": 3, "disagree": 0}, "on_each_pair's_order": {"agree": 3, "disagree": 0}, "mean_difference": -111.0, "mean_absolute_difference_as_percent_of_the_mean_size": 3.5, "mean_absolute_difference_in_changes_between_members_as_percent_of_their_mean_size": 1.5}}}]}